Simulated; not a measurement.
{"film": "amorphous In–Zn oxide (In:Zn = 1:5)", "defect": "an oxygen vacancy", "series": "Oxygen vacancies in amorphous In–Zn oxide (In:Zn = 1:5), from site to site", "method": "Plane-wave PAW DFT in our DFT code, at the one k-point (¼, ¼, ¼) and at the film's own fixed lattice. r²SCAN found the structures, with the middle of a smooth cutoff at 330 eV in the searches and then at 540 eV. HSE06, DD-PBE0 and HISS are single points at those structures, at 510 eV. DD-PBE0 has 1/ε∞ = 0.253 of exact exchange, by the film's calculated ε∞, and HISS is a double range-separated hybrid. An even number of electrons was relaxed without spin, and then tested for a lower magnetic state in r²SCAN, but in the hybrids only at saddles with a narrow gap. \"HSE06, relaxed\" is no single point, but has each structure converged again in HSE06. At each charge DFT relaxed starting structures about the site, and for a full shell that stayed there a learned potential proposed more. The lowest form at the site was taken, which needn't be the lowest in the cell. Where hops were searched, it then settled, step by step, into any lower minimum that it reaches with its electrons kept, either over less than 0.2 eV or, if that minimum is no hop away, by a way no higher than its lowest hop. Values are for the settled form unless they say otherwise. A vacancy lies at that O site of the perfect film which is left over when all O are matched to those by the least movement, so it can move while trapped electrons stay on some of the same metals. An ionised one often settles at another site, and its main level then includes that move. Annealing, which wasn't done, would let an ionised one find lower sites and the glass close up further about it, and so raise its levels. A hop moves an O or H by over 1.5 Å to another site, or changes what an H is bonded to. It keeps any trapped electrons at every minimum and saddle on its way, and in r²SCAN has a barrier back of at least 0.15 eV. Its barrier is r²SCAN's highest saddle over the start, with no zero-point energy or correction for images. Where it has several, those within 0.1 eV of that one were tested too, and some lower ones, as where its prefactor is large. Its rate adds the waiting time over any of them that lengthens the wait by a quarter or more in some method. An untested one may still be the slowest. A rate is along that one way, and counts no time in any minimum but the start. A hop's end may fall further. A single hop may be undone, so these aren't the activation energies of diffusion. Climbing-image nudged elastic bands (NEBs) ran towards the likeliest neighbouring minima. A saddle was sought at each hump, and any that converged was relaxed down both sides, until saddles, or NEBs with no hump, joined the two ends, or a few rounds had run. The lowest hops found are given, with each sort of end in turn. Rates are from harmonic transition-state theory with quantum modes and no thermal expansion, times Skodje and Truhlar's tunnelling factor for a parabolic barrier. A prefactor is one saddle's rate divided by exp(−barrier/kT), so it includes the zero-point energy, which the barrier leaves out. Every method's rate has r²SCAN's prefactor, in which any other mode within 15 cm⁻¹ of zero counts as 15. The modes are the whole cell's, at the lower cutoff. Structures and charges are r²SCAN's. In, Ga and Zn count as bonded to O within 2.65, 2.35 and 2.5 Å, and to H within 2.45, 2.2 and 2.25. A bond to O is broken or made if it passes that by 0.15 Å on both sides. Coordinates are in Å from the O, the vacant site, the H or the middle of two H.", "film's_making": "The film is modelled by 6 cubic, periodic and stoichiometric cells of 150 atoms, with no surface and no hydrogen of their own. A learned potential cooled each from a melt, at 30 K/ps from 1,900 to 700 K, at no pressure. Most compositions were cooled more slowly, but those like this one then tend to crystallise. 2 more of this film's cells were dropped for beginning to crystallise. r²SCAN relaxed the cells to zero pressure, though a cube keeps a shear stress of about 1 GPa, and aged them: it put a vacancy (neutral, and +2) or a proton at each O, or a hydride beside each metal atom, relaxed, undid that and relaxed again, and kept any form that was over 0.04 eV lower with no O–O or metal–metal bond. A wider search can still find lower ones. A sputtered or ALD film isn't made so, and its structure may differ.", "known_errors": "At 34 sites r²SCAN's search was repeated with twice the effort and another seed. Of their 50 lowest barriers, 37 stayed within 0.05 eV. The rest moved by a median of 24%, and three several-fold, mostly as the defect began in another form. At the full cutoff and with opposite finite differences, 12 hops' r²SCAN prefactors moved by 0.08 of a decade (root mean square; 20%), but the harmonic approximation itself wasn't tested. Converged again in cells eight times as large, in r²SCAN at the lower cutoff, 61 barriers moved by 0.10 eV (root mean square; 12% of their mean), and most where the defect rearranges the film widely. Nine more had saddles whose filled level lay over r²SCAN's conduction edge or within 0.3 eV of it, and at least four of those ionised. Even with their electrons kept at the defect, the nine fell by 25% on average (17% in HSE06 at those structures), and two by over 75%. At the same structures, 31 r²SCAN barriers differed in VASP by 0.05 eV (root mean square; 6%). Against the RPA at the same structures, 36 barriers of defects with H were on average 12% lower in r²SCAN, and 7 to 8% in HSE06 and DD-PBE0, while HISS's scattered by 12%. For 24 of bare vacancies, the root mean square difference was 5% in HSE06 and DD-PBE0, 10% in r²SCAN and 14% in HISS. ", "lab_check": "We found no measured barrier or rate that is known to be this defect's, so these values are unchecked. Models of films' anneals and transistors' drift that were built on like calculations have missed their tests against measurements.", "cell": {"atoms": "In12 Zn60 O78", "side_Å": 12.18, "film's_density_g/cm³": 5.92}, "site": "cell 5, site 81 (Zn4), an O that was chosen at random, apart from its cell's others", "charges": [{"charge": "+2", "start": {"vacant_O_site_in_the_perfect_film,_which_isn't_the_chosen_one": {"its_metals_(and_how_many_O_each_has)": "Zn at 1.95 Å (4 O), Zn at 1.99 Å (4 O), Zn at 2.02 Å (4 O), Zn at 2.06 Å (4 O)", "Bader_charge_e": -1.28, "electron's_potential_energy_over_the_mean_at_O_eV": 0.19}}, "search": "21 relaxations at neighbouring places, 46 NEBs and 50 saddles, after pooling with another search in this cell", "hops": [{"hop": "the vacancy moves", "saddles_on_the_way": 3, "at_the_highest": "a rearrangement on the way", "film's_change": {"furthest_move": "O by 1.54 Å", "move_over_0.5_Å": "4 O and 6 Zn", "bonds_broken": "8 Zn–O", "bonds_made": "1 In–O and 7 Zn–O"}, "saddle": {"its_unstable_mode_moves_most": "O", "moving_O's_metals": "Zn at 1.87 Å (4 O), Zn at 1.94 Å (4 O), Zn at 1.95 Å (4 O)", "atoms_within_3.5_Å_of_the_moving_O_xyz": "O 0.00 0.00 0.00; Zn 0.13 0.37 1.83; Zn 0.48 0.52 -1.81; Zn -1.36 -1.28 -0.55; O -0.39 -1.27 -2.29; Zn 0.55 -2.65 0.62; O 0.01 2.36 1.74; Zn -0.32 2.98 -0.03; O -0.84 -1.02 2.77; O -3.05 -0.83 0.50; O 1.87 -2.53 -0.69; O 2.34 0.87 -2.18; O -1.32 -3.08 0.37", "imaginary_wavenumber_cm⁻¹": 102}, "end": {"metals_about_the_emptied_site": "Zn4"}, "end_over_the_start_eV": {"r²SCAN": 0.16, "HSE06": 0.14, "DD-PBE0": 0.14, "HISS": 0.16, "HSE06, relaxed": 0.15}, "barrier_eV": {"r²SCAN": 0.33, "HSE06": 0.33, "DD-PBE0": 0.33, "HISS": 0.34, "HSE06, relaxed": 0.34}, "barrier's_range_across_methods": {"eV": 0.01, "percent_of_their_mean": 4}, "zero-point_change_eV": -0.01, "rates": {"100 °C": {"prefactor_THz": 20.0, "log10_of_the_rate_per_second": {"r²SCAN": 8.8, "HSE06": 8.9, "DD-PBE0": 8.9, "HISS": 8.7, "HSE06, relaxed": 8.7}, "range_in_decades": 0.2}, "250 °C": {"prefactor_THz": 21.0, "log10_of_the_rate_per_second": {"r²SCAN": 10.1, "HSE06": 10.2, "DD-PBE0": 10.2, "HISS": 10.1, "HSE06, relaxed": 10.1}, "range_in_decades": 0.1}, "400 °C": {"prefactor_THz": 22.0, "log10_of_the_rate_per_second": {"r²SCAN": 10.8, "HSE06": 10.9, "DD-PBE0": 10.9, "HISS": 10.8, "HSE06, relaxed": 10.8}, "range_in_decades": 0.1}}}, {"hop": "the vacancy moves", "saddles_on_the_way": 2, "at_the_highest": "a rearrangement on the way", "film's_change": {"furthest_move": "O by 1.92 Å", "move_over_0.5_Å": "5 O and 7 Zn", "bonds_broken": "12 Zn–O", "bonds_made": "9 Zn–O"}, "saddle": {"its_unstable_mode_moves_most": "O", "moving_O's_metals": "Zn at 1.91 Å (4 O), Zn at 1.93 Å (4 O), Zn at 1.96 Å (4 O), Zn at 2.46 Å (5 O)", "atoms_within_3.5_Å_of_the_moving_O_xyz": "O 0.00 0.00 0.00; Zn -1.03 -1.37 0.84; Zn -0.68 1.51 -1.00; Zn 1.86 -0.45 0.41; Zn 0.14 0.72 2.35; Zn 0.82 -0.19 -2.65; O 0.73 1.69 -2.35; O 2.03 0.22 2.22; O -1.60 -0.11 2.65; O -2.40 1.08 -1.79; O -2.81 -1.56 0.03; O 3.05 0.02 -1.04; O -0.12 -2.38 2.18; O 2.36 -2.36 0.35; Zn -2.73 -0.83 -1.83", "imaginary_wavenumber_cm⁻¹": 118}, "end": {"metals_about_the_emptied_site": "Zn4"}, "end_over_the_start_eV": {"r²SCAN": 0.6, "HSE06": 0.57, "DD-PBE0": 0.57, "HISS": 0.58, "HSE06, relaxed": 0.57}, "barrier_eV": {"r²SCAN": 0.8, "HSE06": 0.78, "DD-PBE0": 0.78, "HISS": 0.78, "HSE06, relaxed": 0.78}, "barrier's_range_across_methods": {"eV": 0.02, "percent_of_their_mean": 3}, "zero-point_change_eV": 0.01, "rates": {"100 °C": {"prefactor_THz": 4.5, "log10_of_the_rate_per_second": {"r²SCAN": 1.8, "HSE06": 2.1, "DD-PBE0": 2.1, "HISS": 2.1, "HSE06, relaxed": 2.1}, "range_in_decades": 0.3}, "250 °C": {"prefactor_THz": 5.0, "log10_of_the_rate_per_second": {"r²SCAN": 5.0, "HSE06": 5.2, "DD-PBE0": 5.2, "HISS": 5.1, "HSE06, relaxed": 5.2}, "range_in_decades": 0.2}, "400 °C": {"prefactor_THz": 5.3, "log10_of_the_rate_per_second": {"r²SCAN": 6.7, "HSE06": 6.9, "DD-PBE0": 6.9, "HISS": 6.8, "HSE06, relaxed": 6.9}, "range_in_decades": 0.2}}}, {"hop": "the vacancy moves", "saddles_on_the_way": 4, "film's_change": {"furthest_move": "O by 2.93 Å", "move_over_0.5_Å": "5 O and 14 Zn", "bonds_broken": "2 In–O and 18 Zn–O", "bonds_made": "1 In–O and 16 Zn–O"}, "saddle": {"its_unstable_mode_moves_most": "O", "moving_O's_metals": "Zn at 1.89 Å (3 O), Zn at 2.01 Å (4 O), In at 2.14 Å (6 O)", "atoms_within_3.5_Å_of_the_moving_O_xyz": "O 0.00 0.00 0.00; Zn 0.07 1.69 -0.86; Zn 0.15 -0.55 1.93; In 1.16 -1.64 -0.75; O 1.29 -2.02 1.36; O -0.10 1.28 2.49; O -0.76 -2.31 -1.42; Zn -2.69 0.68 0.76; O -0.02 1.20 -2.74; Zn -1.96 -2.29 0.02; Zn -1.94 0.83 -2.64; O -3.09 1.08 -1.09; O 0.18 3.45 -0.11; Zn -0.57 3.01 1.69", "imaginary_wavenumber_cm⁻¹": 52}, "end": {"metals_about_the_emptied_site": "InZn3"}, "end_over_the_start_eV": {"r²SCAN": 0.78, "HSE06": 0.82, "DD-PBE0": 0.82, "HISS": 0.95, "HSE06, relaxed": 0.82}, "barrier_eV": {"r²SCAN": 1.12, "HSE06": 1.23, "DD-PBE0": 1.23, "HISS": 1.43, "HSE06, relaxed": 1.24}, "barrier's_range_across_methods": {"eV": 0.31, "percent_of_their_mean": 24}, "zero-point_change_eV": -0.05, "rates": {"100 °C": {"prefactor_THz": 210.0, "log10_of_the_rate_per_second": {"r²SCAN": -0.8, "HSE06": -2.3, "DD-PBE0": -2.4, "HISS": -5.0, "HSE06, relaxed": -2.4}, "range_in_decades": 4.1}, "250 °C": {"prefactor_THz": 180.0, "log10_of_the_rate_per_second": {"r²SCAN": 3.5, "HSE06": 2.4, "DD-PBE0": 2.4, "HISS": 0.5, "HSE06, relaxed": 2.3}, "range_in_decades": 3.0}, "400 °C": {"prefactor_THz": 170.0, "log10_of_the_rate_per_second": {"r²SCAN": 5.8, "HSE06": 5.0, "DD-PBE0": 5.0, "HISS": 3.5, "HSE06, relaxed": 5.0}, "range_in_decades": 2.3}}}]}, {"charge": "0", "start": {"vacant_O_site_in_the_perfect_film": {"its_metals_(and_how_many_O_each_has)": "Zn at 1.95 Å (4 O), Zn at 1.99 Å (4 O), Zn at 1.99 Å (4 O), Zn at 2.05 Å (5 O)", "Bader_charge_e": -1.28, "electron's_potential_energy_over_the_mean_at_O_eV": 0.14}, "trapped_electrons": {"of_the_highest_filled_level": "Zn with 3 O has 13% (and gains 0.36 e), Zn with 3 O has 12% (and gains 0.41 e), Zn with 3 O has 7% (and gains 0.19 e), Zn with 4 O has 6% (and gains 0.19 e)", "closest_of_those_metals": "Zn–Zn at 2.82 Å, against 3.09 in the perfect film"}}, "search": "14 relaxations at neighbouring places, 16 NEBs and 17 saddles", "ionising": "It can give electrons to the conduction band. In r²SCAN the lowest such way found has its top 0.03 eV over the start. That is only an upper bound, and has no rate, since the band lies well over its true edge at this k-point.", "hops": "None with a converged saddle and its electrons trapped all the way was found within about 3.5 eV, which doesn't show that there is none."}], "note_on_the_runs": "A run of rough relaxations has up to four, with the time of all and the steps of the longest.", "run_times": ["rough r²SCAN relaxations of a search, in our DFT code, 12 runs (149 atoms): 38 to 310 s each on 8 vCPUs (AMD EPYC).", "rough r²SCAN bands, with their saddles and descents, in our DFT code, 62 runs (149 atoms): 66 to 1,880 s each on 8 vCPUs (AMD EPYC, Intel Xeon).", "a rough r²SCAN saddle and its descents, in our DFT code, 3 runs (149 atoms): 258 to 293 s each on 4 vCPUs (AMD EPYC 9755).", "r²SCAN saddle search and single point, in our DFT code, 4 runs (149 atoms): 229 to 795 s each on 8 vCPUs (AMD EPYC 9755, Intel Xeon).", "single points in HSE06, DD-PBE0, HISS, with the search for lower states, in our DFT code, 2 runs (149 atoms): 33 to 35 s each on one H100.", "HSE06 saddle search and single point, in our DFT code (149 atoms): 25 s on one H100.", "r²SCAN relaxation and single point, in our DFT code, 3 runs (149 atoms): 171 to 335 s each on 8 vCPUs (AMD EPYC, AMD EPYC 9755).", "HSE06 relaxation and single point, in our DFT code (149 atoms): 18 s on one H100.", "the whole cell's rough r²SCAN force constants, by finite differences, in our DFT code, 3 runs (149 atoms): 10,342 to 28,097 s each on 4 vCPUs (AMD EPYC, Intel Xeon).", "the whole cell's rough r²SCAN force constants, by finite differences, in our DFT code (149 atoms): 130 s on one H100.", "single points in HSE06, DD-PBE0, HISS, with the search for lower states, in our DFT code, 4 runs (149 atoms): 442 to 2,549 s each on 16 vCPUs (AMD EPYC, Intel Xeon).", "HSE06 saddle search and single point, in our DFT code, 2 runs (149 atoms): 408 to 1,214 s each on 16 vCPUs (AMD EPYC, Intel Xeon).", "HSE06 relaxation and single point, in our DFT code, 2 runs (149 atoms): 243 to 744 s each on 16 vCPUs (AMD EPYC, Intel Xeon)."]}